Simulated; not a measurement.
{"material": "P6₃/mmc SrCuAs(10-12) on Pnma BeAl₂O₄(100)", "family": "junctions of semiconductors and insulators", "design": {"substrate": "BeAl2O4", "film": "SrCuAs", "fit": 1}, "method": "One abrupt interface between two stoichiometric slabs in vacuum, at 0 K, with the film strained to the substrate. Indices are on the axes of each space group's standard setting. Each crystal was relaxed beforehand in r²SCAN+rVV10 in VASP. The learned potential PET-MAD ranked its faces and endings, and with D3 chose the arrangement, and but for magnetic metals and some other magnets set the film's thinning and inner displacements and each slab's far face, which DFT holds as they are. r²SCAN+rVV10 in our DFT code (PAW, 480 eV, dipole correction) relaxed up to 6 Å on each side of the interface, and the same atoms of each slab alone, for up to three pairs of endings. The values are those of the pair with the highest work of separation less the cost of its two cuts, which is the potential's less what the bare slabs gain in DFT. Band edges are those of the unstrained bulk crystals in HSE06, plus any spin–orbit shift from r²SCAN in VASP, lined up by the atoms' potentials in each slab's middle, and followed to the interface along any field there.", "check_against_measurements": {"summary": "The valence offsets were compared with published measurements on 103 pairs, whatever face was measured, and the conduction offsets on 40, many of them derived from measured gaps. They were 0.91 and 0.93 eV off (root mean square). Half of the valence offsets were within 0.38 eV, but 19 missed by over 1 eV, and the worst by 3.9 eV. Sorted afterwards, those with a face that is said to be made neutral by a partly filled plane, or with a warning of a field, did no better than predicting no change, and those with a gap of over 6 eV were about 1.2 eV off. The work and the dipole are unchecked. About a fifth of the library was added after this comparison: most of its magnets, ordered alloys and semimetals, every crystal of over 24 atoms, and those with Pr, Nd or a noble gas.", "properties": {"valence offset": {"bar": "missed, with a mean error in a change of 0.92 eV, against a bar of 0.35 and 1.76 for predicting no change", "least_change_taken_as_resolved": "0.95 eV"}, "conduction offset": {"bar": "missed, with a mean error in a change of 0.70 eV, against a bar of 0.35 and 1.42 for predicting no change", "least_change_taken_as_resolved": "0.95 eV"}}}, "warnings": ["Only those faces of BeAl₂O₄ that have small cells were tried, so it may have one of lower energy.", "Nothing tests how far the two crystals would react in time, or whether this interface could be grown. Other faces, endings or oxygen contents can give very different values."], "caution": "Some of these results are doubtful; see the notes after them.", "substrate": {"formula": "BeAl2O4", "space_group": "Pnma", "lattice_lengths_A": [9.377, 5.46, 4.415], "face": "(100)", "cells_in_the_ending": 1, "outer_planes_before_relaxing": "Al, O₂ at 0.6 Å, BeO₂ at 1.4 Å, Al₂ at 2.1 Å", "on_the_relaxed_bare_face": "each element's outermost atom lies at a depth of 0.0 Å for O, 0.0 Å for Al and 0.6 Å for Be", "hse06_gap_eV": 8.41, "r2scan_rvv10_gap_without_spin_orbit_coupling_eV": 7.38, "spin_orbit_coupling_included": false, "bare_ionisation_energy_eV": 7.45, "bare_electron_affinity_eV": -0.95}, "film": {"formula": "SrCuAs", "space_group": "P6_3/mmc", "lattice_lengths_A": [4.242, 4.242, 8.512], "face": "(10-12)", "cells_in_the_ending": 1, "outer_planes_before_relaxing": "CuAs, Sr₂ at 0.5 Å, CuAs at 0.9 Å, CuAs at 2.8 Å", "on_the_relaxed_bare_face": "each element's outermost atom lies at a depth of 0.0 Å for As, 0.2 Å for Sr and 0.2 Å for Cu", "note": "The lattice lengths are the unstrained crystal's, and the bare levels the strained film's.", "hse06_gap_eV": 0.52, "r2scan_rvv10_gap_without_spin_orbit_coupling_eV": 0.11, "spin_orbit_coupling_included": true, "bare_ionisation_energy_eV": 3.27, "bare_electron_affinity_eV": 2.74}, "fit": "1 cell of SrCuAs(10-12) on 2 of BeAl₂O₄(100), with [1-210] along [001], in 48.2 Å² and 160 atoms; the film is strained by +4.1% and −2.9% in the plane and +0.0% along its normal", "values": {"valence_offset_eV": 4.32, "conduction_offset_eV": -3.56, "work_of_separation_J_per_m2": 2.2, "shortest_distance_across_A": 2.35, "interface_dipole_eV": 0.14, "alignment": "straddling (type I), with the lower conduction edge in SrCuAs and the higher valence edge in SrCuAs"}, "standard_errors": {}, "definitions": {"valence_offset_eV": "The film's valence edge less the substrate's.", "conduction_offset_eV": "The film's conduction edge less the substrate's.", "work_of_separation_J_per_m2": "The energy to part the interface into two relaxed slabs, with the film still strained.", "shortest_distance_across_A": "The shortest distance between an atom of the substrate and one of the film.", "interface_dipole_eV": "How far joining raises the film's levels against the substrate's, from where a common vacuum level puts them."}, "search": ["the learned potential PET-MAD, with D3's dispersion, relaxed 32 placings, and has a work of separation of 2.26 J/m² for this one", "BeAl₂O₄ ends, before relaxing and in one cell of its face, in Al, O₂ at 0.6 Å, BeO₂ at 1.4 Å, Al₂ at 2.1 Å", "SrCuAs ends, before relaxing and in one cell of its face, in CuAs, Sr₂ at 0.5 Å, CuAs at 0.9 Å, CuAs at 2.8 Å"], "other_endings": [], "bonding": "shortest distance across 2.35 Å (As–Al, the film's atom first); contacts within 1.17 times their covalent radii and 0.7 Å of both atoms' shortest: As–Al 4.1 per nm² at 2.35–2.57 Å, Sr–O 10.4 per nm² at 2.46–2.68 Å, Cu–Al 2.1 per nm² at 2.67 Å, Sr–Be 2.1 per nm² at 3.02 Å", "structure": {"cell_A": [[4.415, 0.0, 0.0], [0.0, 10.921, 0.0], [0.0, 0.0, 53.76]], "symbols": "Al O O Be O O Al Al O O Be O O Al Al O O Be O O Al Al O O Be O O Al Al O O Be O O Al Al O O Be O O Al Al O O Be O O Al Al O O Be O O Al Al O O Be O O Al Al O O Be O O Al Al O O Be O O Al Al O O Be O O Al Al O O Be O O Al Al O O Be O O Al Al O O Be O O Al Al O O Be O O Al Cu As Sr Sr Cu As Cu As Sr Sr Cu As Cu As Sr Sr Cu As Cu As Sr Sr Cu As Cu As Sr Sr Cu As Cu As Sr Sr Cu As Cu As Sr Sr Cu As Cu As Sr Sr Cu As", "substrate_atoms": 112, "positions_from_the_learned_potential_A": [[2.49, 4.1, 7.16], [3.31, 0.08, 7.15], [3.31, 2.65, 7.15], [2.55, 1.37, 7.72], [1.05, 1.36, 7.99], [1.07, 4.09, 8.09], [0.04, 0.07, 8.7], [0.04, 2.66, 8.7], [3.32, 1.36, 9.35], [3.46, 4.09, 9.5], [1.92, 4.09, 9.73], [1.13, 5.36, 10.28], [1.13, 2.83, 10.28], [2.2, 1.36, 10.83], [4.39, 4.09, 11.28], [3.34, 0.08, 11.87], [3.34, 2.65, 11.87], [4.12, 1.37, 12.53], [1.27, 1.37, 12.56], [1.07, 4.1, 12.77], [2.21, 0.0, 13.4], [2.21, 2.73, 13.4], [3.35, 1.37, 14.03], [3.15, 4.1, 14.25], [0.29, 4.1, 14.27], [1.07, 5.38, 14.94], [1.07, 2.81, 14.94], [0.02, 1.37, 15.54], [2.23, 4.1, 15.96], [3.28, 0.08, 16.56], [3.28, 2.65, 16.56], [2.5, 1.37, 17.22], [0.94, 1.37, 17.24], [1.14, 4.1, 17.46], [0.0, 0.0, 18.09], [0.0, 2.73, 18.09], [3.27, 1.37, 18.72], [3.47, 4.1, 18.94], [1.92, 4.1, 18.96], [1.13, 5.38, 19.62], [1.13, 2.81, 19.62], [2.18, 1.36, 20.22], [4.4, 4.1, 20.64], [3.35, 0.09, 21.23], [3.35, 2.66, 21.24], [4.13, 1.37, 21.84], [1.27, 1.37, 21.93], [1.08, 4.11, 22.19], [2.24, 10.88, 22.77], [2.23, 2.75, 22.77], [3.32, 1.38, 23.37], [3.19, 4.09, 23.62], [0.33, 4.09, 23.68], [1.02, 5.41, 24.39], [1.04, 2.79, 24.35], [0.12, 1.33, 24.66], [2.49, 9.56, 7.16], [3.31, 5.55, 7.15], [3.31, 8.11, 7.15], [2.55, 6.83, 7.72], [1.05, 6.82, 7.99], [1.07, 9.56, 8.09], [0.04, 5.53, 8.7], [0.04, 8.12, 8.7], [3.32, 6.82, 9.35], [3.46, 9.55, 9.5], [1.92, 9.55, 9.73], [1.13, 10.82, 10.28], [1.13, 8.29, 10.28], [2.2, 6.82, 10.83], [4.39, 9.55, 11.28], [3.34, 5.54, 11.87], [3.34, 8.11, 11.87], [4.12, 6.83, 12.53], [1.27, 6.83, 12.56], [1.07, 9.56, 12.77], [2.21, 5.46, 13.4], [2.21, 8.19, 13.4], [3.35, 6.83, 14.03], [3.15, 9.56, 14.25], [0.29, 9.56, 14.27], [1.07, 10.84, 14.94], [1.07, 8.27, 14.94], [0.02, 6.83, 15.54], [2.23, 9.56, 15.96], [3.28, 5.54, 16.56], [3.28, 8.11, 16.56], [2.5, 6.83, 17.22], [0.94, 6.83, 17.24], [1.14, 9.56, 17.46], [0.0, 5.46, 18.09], [0.0, 8.19, 18.09], [3.27, 6.83, 18.72], [3.47, 9.56, 18.94], [1.92, 9.56, 18.96], [1.13, 10.84, 19.62], [1.13, 8.27, 19.62], [2.18, 6.83, 20.22], [4.39, 9.56, 20.63], [3.35, 5.54, 21.26], [3.35, 8.09, 21.24], [4.13, 6.82, 21.86], [1.27, 6.82, 21.96], [1.08, 9.55, 22.12], [2.22, 5.44, 22.8], [2.22, 8.23, 22.79], [3.29, 6.82, 23.43], [3.19, 9.55, 23.57], [0.3, 9.56, 23.6], [1.06, 10.86, 24.24], [1.03, 8.26, 24.29], [0.09, 6.87, 24.7], [3.7, 7.07, 46.39], [1.5, 1.79, 46.61], [3.71, 3.95, 46.41], [1.49, 9.67, 46.21], [3.7, 1.0, 45.82], [1.49, 6.46, 45.92], [1.49, 4.85, 44.03], [3.7, 10.28, 43.98], [1.49, 1.74, 43.5], [3.7, 7.19, 43.42], [1.49, 9.53, 43.05], [3.7, 4.1, 43.09], [3.7, 2.51, 41.2], [1.49, 7.97, 41.2], [3.7, 10.31, 40.74], [1.49, 4.85, 40.74], [3.7, 7.2, 40.28], [1.5, 1.73, 40.29], [1.49, 0.18, 38.42], [3.7, 5.64, 38.42], [1.49, 7.98, 37.96], [3.7, 2.52, 37.96], [1.49, 4.86, 37.5], [3.7, 10.32, 37.5], [3.7, 8.77, 35.64], [1.49, 3.31, 35.64], [3.7, 5.65, 35.18], [1.49, 0.19, 35.18], [3.7, 2.53, 34.72], [1.5, 7.99, 34.72], [1.49, 6.43, 32.85], [3.7, 0.98, 32.86], [1.49, 3.32, 32.4], [3.7, 8.78, 32.4], [1.49, 0.2, 31.94], [3.7, 5.66, 31.94], [3.68, 4.12, 30.01], [1.52, 9.54, 30.0], [3.68, 1.04, 29.75], [1.48, 6.43, 29.78], [3.74, 8.88, 29.03], [1.47, 3.4, 29.2], [1.41, 1.64, 27.58], [3.67, 7.15, 27.11], [1.7, 9.62, 26.26], [2.58, 3.89, 26.04], [1.45, 6.51, 26.93], [3.67, 0.94, 26.81]], "relaxed_positions_A": [[2.49, 4.1, 7.16], [3.31, 0.08, 7.15], [3.31, 2.65, 7.15], [2.55, 1.37, 7.72], [1.05, 1.36, 7.99], [1.07, 4.09, 8.09], [0.04, 0.07, 8.7], [0.04, 2.66, 8.7], [3.32, 1.36, 9.35], [3.46, 4.09, 9.5], [1.92, 4.09, 9.73], [1.13, 5.36, 10.28], [1.13, 2.83, 10.28], [2.2, 1.36, 10.83], [4.39, 4.09, 11.28], [3.34, 0.08, 11.87], [3.34, 2.65, 11.87], [4.12, 1.37, 12.53], [1.27, 1.37, 12.56], [1.07, 4.1, 12.77], [2.21, 0.0, 13.4], [2.21, 2.73, 13.4], [3.35, 1.37, 14.03], [3.15, 4.1, 14.25], [0.29, 4.1, 14.27], [1.07, 5.38, 14.94], [1.07, 2.81, 14.94], [0.02, 1.37, 15.54], [2.23, 4.1, 15.96], [3.28, 0.08, 16.56], [3.28, 2.65, 16.56], [2.5, 1.37, 17.22], [0.94, 1.37, 17.24], [1.14, 4.1, 17.46], [0.0, 0.0, 18.09], [0.0, 2.73, 18.09], [3.27, 1.37, 18.72], [3.47, 4.1, 18.94], [1.92, 4.1, 18.96], [1.13, 5.38, 19.62], [1.13, 2.81, 19.62], [2.18, 1.36, 20.22], [4.4, 4.1, 20.65], [3.35, 0.09, 21.23], [3.34, 2.66, 21.24], [4.12, 1.37, 21.85], [1.27, 1.37, 21.93], [1.08, 4.11, 22.19], [2.23, 10.88, 22.78], [2.22, 2.75, 22.78], [3.32, 1.38, 23.37], [3.19, 4.09, 23.62], [0.32, 4.09, 23.69], [1.02, 5.4, 24.39], [1.04, 2.78, 24.33], [0.11, 1.32, 24.67], [2.49, 9.56, 7.16], [3.31, 5.55, 7.15], [3.31, 8.11, 7.15], [2.55, 6.83, 7.72], [1.05, 6.82, 7.99], [1.07, 9.56, 8.09], [0.04, 5.53, 8.7], [0.04, 8.12, 8.7], [3.32, 6.82, 9.35], [3.46, 9.55, 9.5], [1.92, 9.55, 9.73], [1.13, 10.82, 10.28], [1.13, 8.29, 10.28], [2.2, 6.82, 10.83], [4.39, 9.55, 11.28], [3.34, 5.54, 11.87], [3.34, 8.11, 11.87], [4.12, 6.83, 12.53], [1.27, 6.83, 12.56], [1.07, 9.56, 12.77], [2.21, 5.46, 13.4], [2.21, 8.19, 13.4], [3.35, 6.83, 14.03], [3.15, 9.56, 14.25], [0.29, 9.56, 14.27], [1.07, 10.84, 14.94], [1.07, 8.27, 14.94], [0.02, 6.83, 15.54], [2.23, 9.56, 15.96], [3.28, 5.54, 16.56], [3.28, 8.11, 16.56], [2.5, 6.83, 17.22], [0.94, 6.83, 17.24], [1.14, 9.56, 17.46], [0.0, 5.46, 18.09], [0.0, 8.19, 18.09], [3.27, 6.83, 18.72], [3.47, 9.56, 18.94], [1.92, 9.56, 18.96], [1.13, 10.84, 19.62], [1.13, 8.27, 19.62], [2.18, 6.83, 20.23], [4.4, 9.55, 20.65], [3.34, 5.54, 21.26], [3.35, 8.09, 21.25], [4.13, 6.82, 21.87], [1.27, 6.82, 21.97], [1.09, 9.54, 22.13], [2.22, 5.44, 22.82], [2.22, 8.23, 22.81], [3.3, 6.82, 23.44], [3.2, 9.55, 23.57], [0.31, 9.56, 23.63], [1.06, 10.86, 24.24], [1.04, 8.26, 24.31], [0.09, 6.87, 24.72], [3.75, 7.05, 46.48], [1.54, 1.77, 46.7], [3.75, 3.94, 46.5], [1.54, 9.66, 46.3], [3.75, 0.98, 45.91], [1.54, 6.44, 46.01], [1.54, 4.84, 44.12], [3.75, 10.26, 44.06], [1.54, 1.72, 43.59], [3.74, 7.18, 43.51], [1.54, 9.52, 43.13], [3.75, 4.08, 43.18], [3.75, 2.49, 41.29], [1.54, 7.96, 41.29], [3.75, 10.29, 40.83], [1.54, 4.83, 40.83], [3.75, 7.18, 40.37], [1.54, 1.71, 40.37], [1.54, 0.16, 38.5], [3.75, 5.62, 38.51], [1.54, 7.96, 38.05], [3.75, 2.5, 38.05], [1.54, 4.85, 37.59], [3.75, 10.3, 37.59], [3.75, 8.75, 35.72], [1.54, 3.29, 35.73], [3.75, 5.63, 35.26], [1.54, 0.17, 35.27], [3.75, 2.52, 34.81], [1.54, 7.97, 34.81], [1.54, 6.42, 32.94], [3.75, 0.96, 32.95], [1.54, 3.3, 32.48], [3.75, 8.76, 32.49], [1.54, 0.19, 32.02], [3.75, 5.64, 32.03], [3.74, 4.1, 30.12], [1.56, 9.53, 30.06], [3.73, 1.03, 29.81], [1.54, 6.4, 29.86], [3.77, 8.88, 29.13], [1.54, 3.37, 29.3], [1.44, 1.67, 27.64], [3.73, 7.16, 27.15], [1.72, 9.66, 26.29], [2.5, 3.89, 26.04], [1.52, 6.54, 26.95], [3.69, 0.99, 26.84]], "largest_force_eV_per_A": 0.033}, "notes_on_the_results": {"warnings": ["The joined cell has rearranged, moving an atom of Sr in SrCuAs by 1.6 Å, and another search could end elsewhere."]}, "run_times": ["structure search with the learned potential PET-MAD and D3 (160 atoms): 599 s on 16 vCPUs (AMD EPYC).", "r²SCAN+rVV10 potentials and edges of a bulk crystal in our DFT code, 2 runs (6 to 28 atoms): 4 to 8 s each on 16 vCPUs (AMD EPYC).", "HSE06 band edges of a bulk crystal in our DFT code, 2 runs (6 to 28 atoms): 10 to 11 s each on 16 vCPUs (AMD EPYC).", "r²SCAN+rVV10 relaxation of a slab in our DFT code, 3 runs (48 to 160 atoms): 60 to 749 s each on 16 vCPUs (Intel Xeon).", "r²SCAN+rVV10 single point of a slab in our DFT code, 3 runs (48 to 160 atoms): 40 to 200 s each on 16 vCPUs (Intel Xeon)."]}